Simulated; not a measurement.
{"material": "R-3 CaSnF₆(11-20) on I4₁/amd YPO₄(110)", "family": "junctions of semiconductors and insulators", "design": {"substrate": "YPO4", "film": "CaSnF6", "fit": 1}, "method": "One abrupt interface between two stoichiometric slabs in vacuum, at 0 K, with the film strained to the substrate. Indices are on the axes of each space group's standard setting. Each crystal was relaxed beforehand in r²SCAN+rVV10 in VASP. The learned potential PET-MAD ranked its faces and endings, and with D3 chose the arrangement, and but for magnetic metals and some other magnets set the film's thinning and inner displacements and each slab's far face, which DFT holds as they are. r²SCAN+rVV10 in our DFT code (PAW, 480 eV, dipole correction) relaxed up to 6 Å on each side of the interface, and the same atoms of each slab alone, for up to three pairs of endings. The values are those of the pair with the highest work of separation less the cost of its two cuts, which is the potential's less what the bare slabs gain in DFT. Band edges are those of the unstrained bulk crystals in HSE06, plus any spin–orbit shift from r²SCAN in VASP, lined up by the atoms' potentials in each slab's middle, and followed to the interface along any field there.", "check_against_measurements": {"summary": "The valence offsets were compared with published measurements on 103 pairs, whatever face was measured, and the conduction offsets on 40, many of them derived from measured gaps. They were 0.91 and 0.93 eV off (root mean square). Half of the valence offsets were within 0.38 eV, but 19 missed by over 1 eV, and the worst by 3.9 eV. Sorted afterwards, those with a face that is said to be made neutral by a partly filled plane, or with a warning of a field, did no better than predicting no change, and those with a gap of over 6 eV were about 1.2 eV off. The work and the dipole are unchecked. About a fifth of the library was added after this comparison: most of its magnets, ordered alloys and semimetals, every crystal of over 24 atoms, and those with Pr, Nd or a noble gas.", "properties": {"valence offset": {"bar": "missed, with a mean error in a change of 0.92 eV, against a bar of 0.35 and 1.76 for predicting no change", "least_change_taken_as_resolved": "0.95 eV"}, "conduction offset": {"bar": "missed, with a mean error in a change of 0.70 eV, against a bar of 0.35 and 1.42 for predicting no change", "least_change_taken_as_resolved": "0.95 eV"}}}, "known_limit": "Our DFT code often warns that a k-mesh, which is shifted off Γ, lacks the crystal's symmetry. For 107 bulk crystals with that warning, the HSE06 gaps were within 0.1 eV of VASP's. Its effect on the slabs is untested.", "warnings": ["Nothing tests how far the two crystals would react in time, or whether this interface could be grown. Other faces, endings or oxygen contents can give very different values."], "caution": "Some of these results are doubtful; see the notes after them.", "substrate": {"formula": "YPO4", "space_group": "I4_1/amd", "lattice_lengths_A": [6.861, 6.861, 6.022], "face": "(110)", "cells_in_the_ending": 1, "outer_planes_before_relaxing": "O₂, YP at 0.9 Å, O₂ at 1.7 Å, O₂ at 2.4 Å", "on_the_relaxed_bare_face": "each element's outermost atom lies at a depth of 0.0 Å for O, 0.8 Å for P and 1.0 Å for Y", "hse06_gap_eV": 7.87, "r2scan_rvv10_gap_without_spin_orbit_coupling_eV": 6.61, "spin_orbit_coupling_included": true, "bare_ionisation_energy_eV": 8.97, "bare_electron_affinity_eV": 1.1}, "film": {"formula": "CaSnF6", "space_group": "R-3", "lattice_lengths_A": [5.176, 5.176, 15.222], "face": "(11-20)", "cells_in_the_ending": 1, "outer_planes_before_relaxing": "F, F₂ at 0.8 Å, CaSn at 1.6 Å, F₃ at 2.5 Å (the cut goes through a plane of F₃, and leaves it partly filled, with F)", "on_the_relaxed_bare_face": "each element's outermost atom lies at a depth of 0.0 Å for F, 1.1 Å for Ca and 1.2 Å for Sn", "note": "The lattice lengths are the unstrained crystal's, and the bare levels the strained film's.", "hse06_gap_eV": 7.97, "r2scan_rvv10_gap_without_spin_orbit_coupling_eV": 6.47, "spin_orbit_coupling_included": true, "bare_ionisation_energy_eV": 11.07, "bare_electron_affinity_eV": 3.1}, "fit": "2 cells of CaSnF₆(11-20) on 3 of YPO₄(110), with [1-10-1] along [1-1-1], in 87.6 Å² and 256 atoms; the film is strained by +0.8% and −4.4% in the plane and +3.1% along its normal", "values": {"valence_offset_eV": -2.7, "conduction_offset_eV": -2.6, "work_of_separation_J_per_m2": 1.0, "shortest_distance_across_A": 2.02, "interface_dipole_eV": -0.6, "alignment": "staggered (type II), with the lower conduction edge in CaSnF₆ and the higher valence edge in YPO₄"}, "standard_errors": {}, "definitions": {"valence_offset_eV": "The film's valence edge less the substrate's.", "conduction_offset_eV": "The film's conduction edge less the substrate's.", "work_of_separation_J_per_m2": "The energy to part the interface into two relaxed slabs, with the film still strained.", "shortest_distance_across_A": "The shortest distance between an atom of the substrate and one of the film.", "interface_dipole_eV": "How far joining raises the film's levels against the substrate's, from where a common vacuum level puts them."}, "search": ["the learned potential PET-MAD, with D3's dispersion, relaxed 32 placings, and has a work of separation of 1.03 J/m² for this one", "YPO₄ ends, before relaxing and in one cell of its face, in O₂, YP at 0.9 Å, O₂ at 1.7 Å, O₂ at 2.4 Å", "CaSnF₆ ends, before relaxing and in one cell of its face, in F, F₂ at 0.8 Å, CaSn at 1.6 Å, F₃ at 2.5 Å (the cut goes through a plane of F₃, and leaves it partly filled, with F)"], "other_endings": [], "bonding": "shortest distance across 2.02 Å (Sn–O, the film's atom first); contacts within 1.17 times their covalent radii and 0.7 Å of both atoms' shortest: Sn–O 1.1 per nm² at 2.02 Å, F–Y 5.7 per nm² at 2.15–2.65 Å, Ca–O 3.4 per nm² at 2.35–2.49 Å, Ca–P 1.1 per nm² at 2.95 Å", "structure": {"cell_A": [[5.71, 0.0, 0.0], [-1.893, 15.35, 0.0], [0.0, 0.0, 51.84]], "symbols": "O O Y P O O O O Y P O O O O Y P O O O O Y P O O O O Y P O O O O Y P O O O O Y P O O O O Y P O O O O Y P O O O O Y P O O O O Y P O O O O Y P O O O O Y P O O O O Y P O O O O Y P O O O O Y P O O O O Y P O O O O Y P O O O O Y P O O O O Y P O O O O Y P O O O O Y P O O O O Y P O O O O Y P O O F F F Ca Sn F F F F F F Ca Sn F F F F F F Ca Sn F F F F F F Ca Sn F F F F F F Ca Sn F F F F F F Ca Sn F F F F F F Ca Sn F F F F F F Ca Sn F F F F F F Ca Sn F F F F F F Ca Sn F F F F F F Ca Sn F F F F F F Ca Sn F F F F F F Ca Sn F F F F F F Ca Sn F F F", "substrate_atoms": 144, "positions_from_the_learned_potential_A": [[4.5, 1.25, 6.77], [4.39, 3.86, 6.76], [0.96, 15.35, 7.76], [4.44, 2.56, 7.56], [3.17, 2.28, 8.45], [0.0, 2.84, 8.46], [1.24, 0.35, 9.27], [1.93, 4.77, 9.28], [1.59, 2.56, 10.09], [5.71, 0.0, 10.12], [5.5, 1.26, 10.97], [3.38, 3.85, 10.97], [0.53, 3.85, 11.69], [2.64, 1.26, 11.69], [4.44, 2.56, 12.54], [2.85, 0.0, 12.54], [4.8, 4.75, 13.39], [4.08, 0.36, 13.39], [2.82, 2.92, 14.12], [0.36, 2.19, 14.12], [-0.0, 0.0, 14.97], [1.59, 2.56, 14.97], [1.37, 3.82, 15.82], [1.81, 1.3, 15.82], [4.66, 1.3, 16.54], [4.22, 3.82, 16.54], [2.85, 0.0, 17.39], [4.44, 2.56, 17.39], [3.22, 2.19, 18.25], [-0.04, 2.92, 18.25], [1.23, 0.36, 18.97], [1.95, 4.75, 18.97], [1.59, 2.56, 19.82], [-0.0, 0.0, 19.82], [5.49, 1.26, 20.67], [3.4, 3.85, 20.66], [0.56, 3.82, 21.44], [2.64, 1.28, 21.45], [4.46, 2.55, 22.31], [2.88, 0.0, 22.28], [4.8, 4.73, 23.09], [4.13, 0.35, 23.11], [2.85, 3.02, 23.93], [0.41, 2.16, 23.95], [-1.81, 15.22, 24.79], [1.58, 2.71, 24.77], [1.32, 3.95, 25.6], [1.93, 1.47, 25.7], [1.97, 6.37, 6.77], [1.86, 8.97, 6.76], [0.32, 5.11, 7.76], [1.91, 7.67, 7.56], [0.63, 7.4, 8.45], [3.18, 7.95, 8.46], [4.42, 5.46, 9.27], [-0.61, 9.89, 9.28], [-0.95, 7.68, 10.09], [3.17, 5.12, 10.12], [2.97, 6.38, 10.97], [0.85, 8.97, 10.97], [3.71, 8.97, 11.69], [0.11, 6.38, 11.69], [1.91, 7.67, 12.54], [0.32, 5.12, 12.54], [2.27, 9.87, 13.39], [1.55, 5.48, 13.39], [0.28, 8.04, 14.12], [3.54, 7.31, 14.12], [3.18, 5.12, 14.97], [4.76, 7.67, 14.97], [4.54, 8.94, 15.82], [-0.73, 6.41, 15.82], [2.13, 6.41, 16.54], [1.69, 8.94, 16.54], [0.32, 5.12, 17.39], [1.91, 7.67, 17.39], [0.68, 7.31, 18.25], [3.14, 8.04, 18.25], [4.4, 5.48, 18.97], [-0.59, 9.87, 18.97], [-0.95, 7.67, 19.82], [3.18, 5.12, 19.82], [2.96, 6.38, 20.66], [0.86, 8.97, 20.66], [3.7, 8.98, 21.36], [0.11, 6.34, 21.37], [1.91, 7.66, 22.24], [0.33, 5.1, 22.27], [2.28, 9.89, 23.09], [1.56, 5.48, 23.11], [0.25, 8.08, 23.67], [3.46, 7.37, 23.83], [3.23, 5.23, 24.74], [-0.93, 7.7, 24.63], [-1.07, 8.95, 25.48], [-0.66, 6.38, 25.32], [-0.57, 11.48, 6.77], [-0.67, 14.09, 6.76], [3.49, 10.23, 7.76], [-0.63, 12.79, 7.56], [3.81, 12.51, 8.45], [0.64, 13.07, 8.46], [1.88, 10.58, 9.27], [2.57, 15.01, 9.28], [2.23, 12.79, 10.09], [0.64, 10.23, 10.12], [0.43, 11.5, 10.97], [-1.68, 14.09, 10.97], [1.18, 14.09, 11.69], [3.28, 11.49, 11.69], [-0.63, 12.79, 12.54], [3.5, 10.23, 12.54], [-0.27, 14.99, 13.39], [-0.99, 10.6, 13.39], [3.46, 13.16, 14.12], [1.0, 12.43, 14.12], [0.64, 10.23, 14.97], [2.23, 12.79, 14.97], [2.01, 14.05, 15.82], [2.45, 11.53, 15.82], [-0.41, 11.53, 16.54], [-0.84, 14.05, 16.54], [3.5, 10.23, 17.39], [-0.63, 12.79, 17.39], [3.86, 12.43, 18.25], [0.6, 13.16, 18.25], [1.87, 10.6, 18.97], [2.59, 14.99, 18.97], [2.23, 12.79, 19.82], [0.64, 10.23, 19.82], [0.42, 11.5, 20.66], [-1.68, 14.09, 20.67], [1.17, 14.11, 21.39], [3.27, 11.5, 21.37], [-0.65, 12.8, 22.25], [3.5, 10.24, 22.22], [-0.25, 14.98, 23.14], [-0.97, 10.61, 23.05], [3.45, 13.01, 23.93], [0.96, 12.42, 23.74], [0.63, 10.17, 24.58], [2.12, 12.81, 24.7], [1.94, 14.13, 25.46], [2.02, 11.68, 25.75], [0.71, 10.65, 45.08], [3.25, 9.68, 44.8], [1.61, 7.36, 44.7], [1.93, 5.07, 43.94], [1.6, 9.24, 43.93], [1.58, 10.92, 42.78], [-0.12, 8.73, 43.13], [3.82, 5.77, 43.0], [2.54, 8.45, 42.35], [0.77, 5.89, 42.27], [4.29, 11.23, 42.17], [4.37, 9.17, 41.31], [4.83, 5.29, 41.35], [4.62, 7.07, 40.57], [2.24, 12.38, 40.44], [0.54, 9.68, 40.17], [-0.79, 12.4, 39.76], [3.24, 9.62, 39.41], [1.76, 7.28, 39.41], [2.0, 5.22, 38.59], [1.53, 9.06, 38.59], [1.3, 10.83, 37.77], [-0.18, 8.5, 37.77], [3.9, 5.8, 37.55], [2.49, 8.47, 36.97], [0.85, 5.78, 36.74], [4.15, 11.12, 36.75], [4.38, 9.06, 35.92], [4.86, 5.22, 35.92], [4.63, 6.99, 35.1], [2.21, 12.33, 35.11], [0.57, 9.64, 34.88], [-0.84, 12.31, 34.3], [3.24, 9.62, 34.08], [1.76, 7.28, 34.08], [2.0, 5.22, 33.26], [1.53, 9.06, 33.26], [1.28, 10.84, 32.45], [-0.13, 8.54, 32.31], [3.77, 5.97, 32.22], [2.54, 8.55, 31.63], [0.73, 5.72, 31.54], [3.94, 11.1, 30.83], [4.41, 8.96, 30.41], [4.74, 5.13, 30.75], [4.73, 6.84, 29.82], [2.38, 12.74, 29.1], [0.49, 9.13, 28.89], [-0.61, 12.49, 28.81], [3.23, 9.01, 28.44], [2.17, 6.68, 29.31], [0.95, 13.2, 27.4], [1.69, 7.93, 27.88], [1.58, 8.95, 26.21], [0.3, 6.58, 27.63], [2.62, 6.45, 26.68], [1.66, 2.98, 45.08], [4.2, 2.01, 44.8], [0.66, 15.04, 44.7], [0.99, 12.74, 43.94], [2.55, 1.56, 43.93], [2.52, 3.24, 42.78], [0.82, 1.05, 43.13], [2.88, 13.44, 43.0], [3.49, 0.78, 42.35], [-0.18, 13.56, 42.27], [5.23, 3.55, 42.17], [5.32, 1.49, 41.31], [3.88, 12.97, 41.35], [3.67, 14.75, 40.57], [3.19, 4.71, 40.44], [1.49, 2.01, 40.17], [0.15, 4.73, 39.76], [4.18, 1.95, 39.41], [0.82, 14.96, 39.41], [1.06, 12.9, 38.59], [2.48, 1.38, 38.59], [2.25, 3.16, 37.77], [0.77, 0.82, 37.77], [2.95, 13.48, 37.55], [3.44, 0.8, 36.97], [-0.09, 13.46, 36.74], [5.09, 3.45, 36.75], [5.33, 1.38, 35.92], [3.91, 12.89, 35.92], [3.68, 14.67, 35.1], [3.15, 4.66, 35.11], [1.51, 1.97, 34.88], [0.11, 4.64, 34.3], [4.18, 1.95, 34.08], [0.82, 14.96, 34.08], [1.06, 12.9, 33.26], [2.48, 1.38, 33.26], [2.1, 3.12, 32.4], [0.83, 0.74, 32.38], [2.76, 13.43, 31.84], [3.5, 0.88, 31.62], [-0.2, 13.33, 31.43], [4.88, 3.43, 31.75], [5.43, 1.57, 30.64], [3.92, 13.0, 30.31], [-1.75, 14.9, 29.75], [3.17, 4.39, 29.82], [1.69, 2.44, 28.34], [0.1, 4.16, 29.4], [4.4, 2.01, 28.78], [1.01, 15.31, 28.03], [1.7, 4.74, 28.01], [3.19, 1.74, 27.27], [3.6, 3.69, 26.78], [-0.82, 13.99, 26.23], [4.8, 1.24, 26.24]], "relaxed_positions_A": [[4.5, 1.25, 6.77], [4.39, 3.86, 6.76], [0.96, 15.35, 7.76], [4.44, 2.56, 7.56], [3.17, 2.28, 8.45], [0.0, 2.84, 8.46], [1.24, 0.35, 9.27], [1.93, 4.77, 9.28], [1.59, 2.56, 10.09], [5.71, 0.0, 10.12], [5.5, 1.26, 10.97], [3.38, 3.85, 10.97], [0.53, 3.85, 11.69], [2.64, 1.26, 11.69], [4.44, 2.56, 12.54], [2.85, 0.0, 12.54], [4.8, 4.75, 13.39], [4.08, 0.36, 13.39], [2.82, 2.92, 14.12], [0.36, 2.19, 14.12], [0.0, 0.0, 14.97], [1.59, 2.56, 14.97], [1.37, 3.82, 15.82], [1.81, 1.3, 15.82], [4.66, 1.3, 16.54], [4.22, 3.82, 16.54], [2.85, 0.0, 17.39], [4.44, 2.56, 17.39], [3.22, 2.19, 18.25], [-0.04, 2.92, 18.25], [1.23, 0.36, 18.97], [1.95, 4.75, 18.97], [1.59, 2.56, 19.82], [0.0, 0.0, 19.82], [5.49, 1.26, 20.68], [3.4, 3.85, 20.67], [0.57, 3.81, 21.45], [2.63, 1.28, 21.47], [4.46, 2.55, 22.29], [2.88, 0.0, 22.29], [4.8, 4.73, 23.1], [4.13, 0.35, 23.13], [2.85, 3.02, 23.94], [0.4, 2.16, 23.96], [-1.82, 15.23, 24.78], [1.58, 2.7, 24.77], [1.32, 3.94, 25.62], [1.93, 1.46, 25.7], [1.97, 6.37, 6.77], [1.86, 8.97, 6.76], [0.32, 5.11, 7.76], [1.91, 7.67, 7.56], [0.63, 7.4, 8.45], [3.18, 7.95, 8.46], [4.42, 5.46, 9.27], [-0.61, 9.89, 9.28], [-0.95, 7.68, 10.09], [3.17, 5.12, 10.12], [2.97, 6.38, 10.97], [0.85, 8.97, 10.97], [3.71, 8.97, 11.69], [0.11, 6.38, 11.69], [1.91, 7.67, 12.54], [0.32, 5.12, 12.54], [2.27, 9.87, 13.39], [1.55, 5.48, 13.39], [0.28, 8.04, 14.12], [3.54, 7.31, 14.12], [3.18, 5.12, 14.97], [4.76, 7.67, 14.97], [4.54, 8.94, 15.82], [-0.73, 6.41, 15.82], [2.13, 6.41, 16.54], [1.69, 8.94, 16.54], [0.32, 5.12, 17.39], [1.91, 7.67, 17.39], [0.68, 7.31, 18.25], [3.14, 8.04, 18.25], [4.4, 5.48, 18.97], [-0.59, 9.87, 18.97], [-0.95, 7.67, 19.82], [3.18, 5.12, 19.82], [2.96, 6.38, 20.67], [0.85, 8.97, 20.67], [3.7, 8.98, 21.37], [0.11, 6.34, 21.38], [1.91, 7.67, 22.23], [0.33, 5.1, 22.27], [2.27, 9.89, 23.1], [1.56, 5.48, 23.12], [0.25, 8.07, 23.68], [3.46, 7.37, 23.84], [3.23, 5.23, 24.71], [-0.93, 7.69, 24.64], [-1.06, 8.94, 25.5], [-0.67, 6.37, 25.33], [-0.57, 11.48, 6.77], [-0.67, 14.09, 6.76], [3.49, 10.23, 7.76], [-0.63, 12.79, 7.56], [3.81, 12.51, 8.45], [0.64, 13.07, 8.46], [1.88, 10.58, 9.27], [2.57, 15.01, 9.28], [2.23, 12.79, 10.09], [0.64, 10.23, 10.12], [0.43, 11.5, 10.97], [-1.68, 14.09, 10.97], [1.18, 14.09, 11.69], [3.28, 11.49, 11.69], [-0.63, 12.79, 12.54], [3.5, 10.23, 12.54], [-0.27, 14.99, 13.39], [-0.99, 10.6, 13.39], [3.46, 13.16, 14.12], [1.0, 12.43, 14.12], [0.64, 10.23, 14.97], [2.23, 12.79, 14.97], [2.01, 14.05, 15.82], [2.45, 11.53, 15.82], [-0.41, 11.53, 16.54], [-0.84, 14.05, 16.54], [3.5, 10.23, 17.39], [-0.63, 12.79, 17.39], [3.86, 12.43, 18.25], [0.6, 13.16, 18.25], [1.87, 10.6, 18.97], [2.59, 14.99, 18.97], [2.23, 12.79, 19.82], [0.64, 10.23, 19.82], [0.42, 11.5, 20.67], [-1.68, 14.09, 20.68], [1.17, 14.1, 21.41], [3.27, 11.51, 21.38], [-0.65, 12.79, 22.24], [3.49, 10.24, 22.23], [-0.25, 14.97, 23.15], [-0.98, 10.61, 23.06], [3.44, 13.01, 23.94], [0.95, 12.42, 23.76], [0.62, 10.17, 24.59], [2.12, 12.81, 24.71], [1.94, 14.13, 25.47], [2.02, 11.68, 25.77], [0.73, 10.65, 45.02], [3.26, 9.68, 44.74], [1.62, 7.36, 44.64], [1.95, 5.07, 43.88], [1.62, 9.24, 43.87], [1.59, 10.91, 42.72], [-0.11, 8.72, 43.08], [3.84, 5.76, 42.94], [2.56, 8.45, 42.29], [0.78, 5.88, 42.21], [4.3, 11.22, 42.11], [4.39, 9.16, 41.25], [4.85, 5.29, 41.29], [4.63, 7.07, 40.51], [2.26, 12.38, 40.38], [0.55, 9.68, 40.11], [-0.78, 12.4, 39.7], [3.25, 9.62, 39.35], [1.78, 7.28, 39.35], [2.02, 5.22, 38.53], [1.54, 9.05, 38.53], [1.32, 10.83, 37.71], [-0.16, 8.49, 37.72], [3.91, 5.8, 37.49], [2.51, 8.47, 36.91], [0.87, 5.78, 36.68], [4.16, 11.12, 36.69], [4.4, 9.05, 35.87], [4.87, 5.22, 35.87], [4.64, 6.99, 35.04], [2.22, 12.33, 35.05], [0.58, 9.64, 34.82], [-0.82, 12.31, 34.24], [3.25, 9.62, 34.02], [1.78, 7.28, 34.02], [2.02, 5.22, 33.2], [1.54, 9.05, 33.2], [1.29, 10.84, 32.41], [-0.12, 8.55, 32.27], [3.8, 5.96, 32.21], [2.57, 8.54, 31.59], [0.73, 5.71, 31.51], [3.94, 11.12, 30.84], [4.43, 8.99, 30.35], [4.74, 5.14, 30.71], [4.73, 6.86, 29.83], [2.34, 12.75, 29.14], [0.51, 9.12, 28.88], [-0.64, 12.48, 28.79], [3.22, 8.99, 28.43], [2.17, 6.67, 29.3], [0.94, 13.2, 27.39], [1.69, 7.91, 27.86], [1.61, 8.95, 26.21], [0.29, 6.57, 27.65], [2.62, 6.44, 26.67], [1.67, 2.97, 45.02], [4.21, 2.0, 44.74], [0.67, 15.04, 44.64], [1.0, 12.74, 43.88], [2.56, 1.56, 43.87], [2.54, 3.24, 42.72], [0.84, 1.05, 43.08], [2.89, 13.44, 42.94], [3.5, 0.77, 42.29], [-0.17, 13.56, 42.21], [5.25, 3.55, 42.11], [5.33, 1.49, 41.25], [3.9, 12.96, 41.29], [3.68, 14.75, 40.51], [3.2, 4.7, 40.38], [1.5, 2.01, 40.11], [0.17, 4.72, 39.7], [4.2, 1.94, 39.35], [0.83, 14.96, 39.35], [1.07, 12.89, 38.53], [2.49, 1.38, 38.53], [2.26, 3.15, 37.71], [0.78, 0.82, 37.72], [2.96, 13.47, 37.49], [3.45, 0.8, 36.91], [-0.08, 13.45, 36.68], [5.11, 3.44, 36.69], [5.35, 1.38, 35.87], [3.93, 12.89, 35.87], [3.7, 14.67, 35.04], [3.17, 4.65, 35.05], [1.53, 1.96, 34.82], [0.12, 4.63, 34.24], [4.2, 1.94, 34.02], [0.83, 14.96, 34.02], [1.07, 12.89, 33.2], [2.49, 1.38, 33.2], [2.08, 3.12, 32.36], [0.84, 0.74, 32.35], [2.79, 13.44, 31.86], [3.54, 0.9, 31.58], [-0.19, 13.34, 31.39], [4.86, 3.45, 31.73], [5.52, 1.63, 30.58], [3.91, 13.02, 30.3], [-1.76, 14.91, 29.75], [3.17, 4.41, 29.79], [1.68, 2.4, 28.37], [0.13, 4.13, 29.41], [4.36, 2.0, 28.79], [1.01, 15.3, 28.05], [1.69, 4.71, 27.96], [3.18, 1.72, 27.27], [3.59, 3.67, 26.82], [-0.84, 14.01, 26.25], [4.8, 1.23, 26.27]], "largest_force_eV_per_A": 0.053}, "notes_on_the_results": {"warnings": ["CaSnF₆'s bare levels, and so the dipole, are those of its partly filled plane, and may be far from a real surface's. So may the line-up, where the crystals hardly bond.", "The joined cell has rearranged, moving an atom of F in CaSnF₆ by 2.3 Å, and another search could end elsewhere.", "The crystals have begun to react or mix, and the values include that. These atoms have lost at least half of their shortest bonds to their own crystal, and are bonded to the other: 1 F of CaSnF₆ (from Ca to Y) and 1 F of CaSnF₆ (from Sn to Y)."]}, "run_times": ["structure search with the learned potential PET-MAD and D3 (256 atoms): 1,004 s on 16 vCPUs (AMD EPYC).", "r²SCAN+rVV10 potentials and edges of a bulk crystal in our DFT code, 2 runs (8 to 12 atoms): 6 to 15 s each on 16 vCPUs (AMD EPYC, Intel Xeon).", "HSE06 band edges of a bulk crystal in our DFT code, 2 runs (8 to 12 atoms): 7 to 9 s each on 16 vCPUs (AMD EPYC).", "r²SCAN+rVV10 relaxation of a slab in our DFT code, 3 runs (112 to 256 atoms): 164 to 2,294 s each on 16 vCPUs (Intel Xeon).", "r²SCAN+rVV10 single point of a slab in our DFT code, 3 runs (112 to 256 atoms): 101 to 354 s each on 16 vCPUs (AMD EPYC, Intel Xeon)."]}